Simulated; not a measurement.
{"formula": "Rb2H4TeO6", "space_group": "C2/c", "property": "band gap", "method": {"name": "HSE06, without phonons or spin–orbit coupling, but for the values that name the coupling", "program": "dft", "known_error": "In our tests on crystals other than halides to which it gave 4 to 6 eV, HSE06 missed 14 measured band gaps by 0.4 eV on average, nearly always too narrow, and 28 edges of absorption by as much, either way."}, "notes": ["The change that spin–orbit coupling makes to the gap is from HSE06 made self-consistent with it."], "values": {"band_gap_eV": 4.78, "gap_type": "direct", "valence_top_at": "Γ", "conduction_bottom_at": "Γ", "least_direct_gap_eV": 4.78, "band_gap_with_spin_orbit_eV": 4.78, "least_direct_gap_with_spin_orbit_eV": 4.78}, "structure": {"cell": {"a": 6.844, "b": 11.719, "c": 9.011, "beta": 96.8}, "sites": [["Rb", "4e", 0, 0.1361, 0.25], ["Rb", "4e", 0, 0.8037, 0.25], ["H", "8f", 0.0434, 0.3722, 0.0261], ["H", "8f", 0.2136, 0.4549, 0.4823], ["Te", "4e", 0, 0.4795, 0.25], ["O", "8f", 0.0991, 0.3543, 0.1308], ["O", "8f", 0.1054, 0.4122, 0.6291], ["O", "8f", 0.2476, 0.0316, 0.6199]], "relaxed_in": "r²SCAN+rVV10", "starting_structure": "a guess, made by putting other elements into another crystal's structure, and relaxing or resizing it with learned potentials"}, "ground_state": {"method": "r²SCAN+rVV10", "program": "dft", "energy_above_hull_meV_per_atom": 0, "band_gap_eV": 3.55, "band_gap_with_spin_orbit_eV": 3.56, "magnetic_order": "none"}, "run_times": {"this_property": ["HSE06 single point with band energies, 2 runs (26 atoms): 20 s (18 k-points, bands at 5 k-points) and 30 s (12 k-points, bands at 1 k-point) on 16 vCPUs (Intel Xeon).", "HSE06+SOC single point with band energies (26 atoms, 12 k-points, bands at 1 k-point): 60 s on 32 vCPUs (Intel Xeon).", "Together these used 45 vCPU-minutes."]}}